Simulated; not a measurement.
{"formula": "La3AuIn3", "space_group": "C2/m", "property": "Bader charges", "method": {"name": "r²SCAN, with Bader's analysis of the density", "program": "our DFT code", "known_error": "In our tests on over 100 crystals, our DFT code's and VASP's mean charges of an element differed by 0.01 e in the median, and by about 0.3 e at most, in perchlorates, where our DFT code's match a calculation with all the electrons."}, "notes": ["Sites are numbered by element in the order of the structure's list, and are given only where an element's atoms differ by 0.05 e or more.", "A Bader charge is not an oxidation state: in a salt it's usually smaller, and in an alloy it also counts how the atoms share the space.", "Our own script averages the atoms' charges, and gives any maximum of the density on a bond between two like atoms of a non-metal or metalloid to those atoms.", "Electrons between the atoms, as in an electride, count as an atom's unless the density has a maximum there.", "The values leave out spin–orbit coupling."], "structure": {"cell": {"a": 11.597, "b": 4.816, "c": 16.209, "beta": 112.1}, "sites": [["La", "4i", 0.0039, 0, 0.264], ["La", "4i", 0.178, 0, 0.5778], ["La", "4i", 0.3416, 0, 0.8854], ["Au", "4i", 0.3643, 0, 0.114], ["In", "4i", 0.0977, 0, 0.9611], ["In", "4i", 0.296, 0, 0.2677], ["In", "4i", 0.4638, 0, 0.5774]], "relaxed_in": "r²SCAN", "starting_structure": "a guess, made by putting other elements into a known structure and scaling its cell"}, "values": {"mean_charges_e": {"La": 1.4, "Au": -1.41, "In": -0.93}, "charges_of_unlike_sites_e": {"La1": 1.4, "La2": 1.32, "La3": 1.46, "In1": -0.3, "In2": -1.16, "In3": -1.32}, "mean_basin_volumes_Å3": {"La": 26.4, "Au": 30.5, "In": 33.3}}, "ground_state": {"method": "r²SCAN", "program": "our DFT code", "energy_above_hull_meV_per_atom": 45, "magnetic_order": "none"}, "run_times": {"this_property": ["Our DFT code, r²SCAN single point with Bader charges (14 atoms, 240 k-points): 34 s on 16 vCPUs (Intel Xeon)."]}}